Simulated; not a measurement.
{"series": "Reactions with SiH4 in the gas: exchange of ligands, by its Si–H, at a precursor's Br", "what_changes": "the precursor, which may be a fragment of one or the product of its earlier exchanges, and may never have been made", "about": "These values are gathered from the members' own records, and the series may have further members that aren't given here. A pair of members is compared in the methods that have both. The methods disagree on it if two put it in opposite orders, each by more than any stated margin, and it's otherwise too close to tell if one is within that margin. Signs are counted likewise. A percentage is null where the mean size is within the margin. Agreement between methods doesn't show that they're right.", "quantities": [{"quantity": "the reaction's enthalpy at 298 K, in kJ/mol", "methods_and_checks": ["Single points in def2-TZVPD in PySCF, on ωB97X-D3(BJ) structures (or in a few cases ωB97X-V's) that the learned potential OrbMol-v2 proposed, with harmonic thermal terms. Each is one reaction of free molecules in the gas, which was listed by rule, and the pair may react faster in another way. Against measurements on small molecules, ωB97M-V missed three of our five marks. Its reaction enthalpies are off by 7 kJ/mol on average (8%) in 27 cases with no transition metal, which passed, and by 20 (24%) in 14 with one, which missed. Its 16 rates of abstraction are off threefold on average, which passed. Its 12 other rates are off twentyfold, and their changes between like cases by 106%, which missed. The worst are its only two of transition metals: Ti(NMe2)4 with NH3 is ten million times too slow, for no known reason, and Fe(CO)4 with H2, which changes spin, 20,000 times too fast. Its 20 activation energies are off by 7 kJ/mol (42%), which missed. In that order CCSD(T), which lacks that Ti case, is off by 6%, 16%, elevenfold, eightfold and 21%. Four more cases have no calculated rate. Nearly all the rates are of silanes and germanes, and none is of Mo, W, Ru, Rh or Ir, nor of an exchange between centres, a silylation, an addition to an oxo or a transfer of O."], "members": [{"member": "BH2Br + SiH4 → BH3 + SiH3Br", "ωB97M-V": 4.4, "PW6B95-D3(BJ)": 7.9, "PBE0-D3(BJ)": 8.1, "r²SCAN-D4": 9.3}, {"member": "BHBr2 + SiH4 → BH2Br + SiH3Br", "ωB97M-V": -7.5, "PW6B95-D3(BJ)": -5.4, "PBE0-D3(BJ)": -4.5, "r²SCAN-D4": -2.6}, {"member": "MoH(O)2Br + SiH4 → MoH2(O)2 + SiH3Br", "ωB97M-V": 65.0, "PW6B95-D3(BJ)": 73.8, "PBE0-D3(BJ)": 71.7, "r²SCAN-D4": 78.2}, {"member": "ScH2Br + SiH4 → ScH3 + SiH3Br", "ωB97M-V": 144.1, "PW6B95-D3(BJ)": 150.6, "PBE0-D3(BJ)": 148.5, "r²SCAN-D4": 154.2}, {"member": "ScHBr2 + SiH4 → ScH2Br + SiH3Br", "ωB97M-V": 139.2, "PW6B95-D3(BJ)": 147.0, "PBE0-D3(BJ)": 145.2, "r²SCAN-D4": 151.8}, {"member": "SiH2Br2 + SiH4 → SiH3Br + SiH3Br", "ωB97M-V": 3.5, "PW6B95-D3(BJ)": 4.1, "PBE0-D3(BJ)": 3.8, "r²SCAN-D4": 4.6}, {"member": "SiHBr3 + SiH4 → SiH2Br2 + SiH3Br", "ωB97M-V": 2.1, "PW6B95-D3(BJ)": 2.8, "PBE0-D3(BJ)": 2.3, "r²SCAN-D4": 3.1}, {"member": "TaH2Br3 + SiH4 → TaH3Br2 + SiH3Br", "ωB97M-V": 63.0, "PW6B95-D3(BJ)": 77.2, "PBE0-D3(BJ)": 72.3, "r²SCAN-D4": 80.3}, {"member": "TaH3Br2 + SiH4 → TaH4Br + SiH3Br", "ωB97M-V": 115.1, "PW6B95-D3(BJ)": 124.3, "PBE0-D3(BJ)": 123.2, "r²SCAN-D4": 127.8}, {"member": "TaHBr4 + SiH4 → TaH2Br3 + SiH3Br", "ωB97M-V": 53.8, "PW6B95-D3(BJ)": 62.9, "PBE0-D3(BJ)": 59.9, "r²SCAN-D4": 63.1}, {"member": "TiH2Br2 + SiH4 → TiH3Br + SiH3Br", "note": "Its own record has doubts.", "ωB97M-V": 116.7, "PW6B95-D3(BJ)": 126.7, "PBE0-D3(BJ)": 125.1, "r²SCAN-D4": 133.9}, {"member": "TiH3Br + SiH4 → TiH4 + SiH3Br", "ωB97M-V": 122.0, "PW6B95-D3(BJ)": 130.6, "PBE0-D3(BJ)": 128.9, "r²SCAN-D4": 137.5}, {"member": "TiHBr3 + SiH4 → TiH2Br2 + SiH3Br", "ωB97M-V": 104.4, "PW6B95-D3(BJ)": 117.2, "PBE0-D3(BJ)": 116.0, "r²SCAN-D4": 125.9}, {"member": "WH2Br3 + SiH4 → WH3Br2 + SiH3Br", "note": "Its own record has doubts.", "ωB97M-V": 27.6, "PW6B95-D3(BJ)": 37.9, "PBE0-D3(BJ)": 34.6, "r²SCAN-D4": 37.6}, {"member": "WH3Br2 + SiH4 → WH4Br + SiH3Br", "note": "Its own record has doubts.", "ωB97M-V": 70.8, "PW6B95-D3(BJ)": 79.3, "PBE0-D3(BJ)": 74.9, "r²SCAN-D4": 77.6}, {"member": "WHBr4 + SiH4 → WH2Br3 + SiH3Br", "note": "Its own record has doubts.", "ωB97M-V": -8.8, "PW6B95-D3(BJ)": 7.2, "PBE0-D3(BJ)": 0.9, "r²SCAN-D4": 7.5}], "agreement": {"margin": 4.0, "all methods": {"on_each_member's_sign": {"agree": 12, "disagree": 1, "too_close_to_tell": 3}, "on_each_pair's_order": {"agree": 106, "disagree": 1, "too_close_to_tell": 13}}, "PW6B95-D3(BJ) against ωB97M-V": {"on_each_member's_sign": {"agree": 13, "disagree": 1, "too_close_to_tell": 2}, "on_each_pair's_order": {"agree": 108, "disagree": 1, "too_close_to_tell": 11}, "mean_difference": 8.04, "mean_absolute_difference_as_percent_of_the_mean_size": 12.3, "mean_absolute_difference_in_changes_between_members_as_percent_of_their_mean_size": 8.0}, "PBE0-D3(BJ) against ωB97M-V": {"on_each_member's_sign": {"agree": 13, "disagree": 0, "too_close_to_tell": 3}, "on_each_pair's_order": {"agree": 108, "disagree": 0, "too_close_to_tell": 12}, "mean_difference": 5.97, "mean_absolute_difference_as_percent_of_the_mean_size": 9.1, "mean_absolute_difference_in_changes_between_members_as_percent_of_their_mean_size": 5.8}, "r²SCAN-D4 against ωB97M-V": {"on_each_member's_sign": {"agree": 12, "disagree": 1, "too_close_to_tell": 3}, "on_each_pair's_order": {"agree": 106, "disagree": 1, "too_close_to_tell": 13}, "mean_difference": 10.9, "mean_absolute_difference_as_percent_of_the_mean_size": 16.6, "mean_absolute_difference_in_changes_between_members_as_percent_of_their_mean_size": 10.9}}}, {"quantity": "the enthalpy of the fastest path's highest saddle over the free reactants at 298 K, in kJ/mol", "methods_and_checks": ["Single points in def2-TZVPD in PySCF, on ωB97X-D3(BJ) structures (or in a few cases ωB97X-V's) that the learned potential OrbMol-v2 proposed, with harmonic thermal terms. Each is one reaction of free molecules in the gas, which was listed by rule, and the pair may react faster in another way. Against measurements on small molecules, ωB97M-V missed three of our five marks. Its reaction enthalpies are off by 7 kJ/mol on average (8%) in 27 cases with no transition metal, which passed, and by 20 (24%) in 14 with one, which missed. Its 16 rates of abstraction are off threefold on average, which passed. Its 12 other rates are off twentyfold, and their changes between like cases by 106%, which missed. The worst are its only two of transition metals: Ti(NMe2)4 with NH3 is ten million times too slow, for no known reason, and Fe(CO)4 with H2, which changes spin, 20,000 times too fast. Its 20 activation energies are off by 7 kJ/mol (42%), which missed. In that order CCSD(T), which lacks that Ti case, is off by 6%, 16%, elevenfold, eightfold and 21%. Four more cases have no calculated rate. Nearly all the rates are of silanes and germanes, and none is of Mo, W, Ru, Rh or Ir, nor of an exchange between centres, a silylation, an addition to an oxo or a transfer of O."], "members": [{"member": "BH2Br + SiH4 → BH3 + SiH3Br", "ωB97M-V": 46.8, "PW6B95-D3(BJ)": 36.3, "PBE0-D3(BJ)": 30.0, "r²SCAN-D4": 36.0}, {"member": "BHBr2 + SiH4 → BH2Br + SiH3Br", "ωB97M-V": 66.5, "PW6B95-D3(BJ)": 58.2, "PBE0-D3(BJ)": 53.1, "r²SCAN-D4": 63.0}, {"member": "MoH(O)2Br + SiH4 → MoH2(O)2 + SiH3Br", "ωB97M-V": 82.9, "PW6B95-D3(BJ)": 77.3, "PBE0-D3(BJ)": 70.2, "r²SCAN-D4": 79.0}, {"member": "SiH2Br2 + SiH4 → SiH3Br + SiH3Br", "ωB97M-V": 170.0, "PW6B95-D3(BJ)": 158.6, "PBE0-D3(BJ)": 153.8, "r²SCAN-D4": 159.4}, {"member": "SiHBr3 + SiH4 → SiH2Br2 + SiH3Br", "ωB97M-V": 184.4, "PW6B95-D3(BJ)": 171.5, "PBE0-D3(BJ)": 167.1, "r²SCAN-D4": 173.2}, {"member": "TaH2Br3 + SiH4 → TaH3Br2 + SiH3Br", "ωB97M-V": 75.8, "PW6B95-D3(BJ)": 73.5, "PBE0-D3(BJ)": 69.3, "r²SCAN-D4": 80.2}, {"member": "TaH3Br2 + SiH4 → TaH4Br + SiH3Br", "ωB97M-V": 69.0, "PW6B95-D3(BJ)": 53.9, "PBE0-D3(BJ)": 52.0, "r²SCAN-D4": 63.1}, {"member": "TaHBr4 + SiH4 → TaH2Br3 + SiH3Br", "ωB97M-V": 80.1, "PW6B95-D3(BJ)": 75.9, "PBE0-D3(BJ)": 73.7, "r²SCAN-D4": 84.5}, {"member": "TiHBr3 + SiH4 → TiH2Br2 + SiH3Br", "ωB97M-V": 93.1, "PW6B95-D3(BJ)": 86.2, "PBE0-D3(BJ)": 78.0, "r²SCAN-D4": 88.1}, {"member": "WH2Br3 + SiH4 → WH3Br2 + SiH3Br", "note": "Its own record has doubts.", "ωB97M-V": 59.7, "PW6B95-D3(BJ)": 52.9, "PBE0-D3(BJ)": 50.1, "r²SCAN-D4": 60.7}, {"member": "WH3Br2 + SiH4 → WH4Br + SiH3Br", "note": "Its own record has doubts.", "ωB97M-V": 63.6, "PW6B95-D3(BJ)": 49.1, "PBE0-D3(BJ)": 43.9, "r²SCAN-D4": 48.1}, {"member": "WHBr4 + SiH4 → WH2Br3 + SiH3Br", "note": "Its own record has doubts.", "ωB97M-V": 42.0, "PW6B95-D3(BJ)": 39.5, "PBE0-D3(BJ)": 37.0, "r²SCAN-D4": 48.3}], "agreement": {"margin": 4.0, "all methods": {"on_each_member's_sign": {"agree": 12, "disagree": 0}, "on_each_pair's_order": {"agree": 55, "disagree": 1, "too_close_to_tell": 10}}, "PW6B95-D3(BJ) against ωB97M-V": {"on_each_member's_sign": {"agree": 12, "disagree": 0}, "on_each_pair's_order": {"agree": 58, "disagree": 0, "too_close_to_tell": 8}, "mean_difference": -8.42, "mean_absolute_difference_as_percent_of_the_mean_size": 9.8, "mean_absolute_difference_in_changes_between_members_as_percent_of_their_mean_size": 11.5}, "PBE0-D3(BJ) against ωB97M-V": {"on_each_member's_sign": {"agree": 12, "disagree": 0}, "on_each_pair's_order": {"agree": 58, "disagree": 1, "too_close_to_tell": 7}, "mean_difference": -13.0, "mean_absolute_difference_as_percent_of_the_mean_size": 15.1, "mean_absolute_difference_in_changes_between_members_as_percent_of_their_mean_size": 12.5}, "r²SCAN-D4 against ωB97M-V": {"on_each_member's_sign": {"agree": 12, "disagree": 0}, "on_each_pair's_order": {"agree": 56, "disagree": 1, "too_close_to_tell": 9}, "mean_difference": -4.19, "mean_absolute_difference_as_percent_of_the_mean_size": 8.0, "mean_absolute_difference_in_changes_between_members_as_percent_of_their_mean_size": 18.1}}}]}